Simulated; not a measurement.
{"material": "Pm-3m RuAl(110) on I4/mmm Sr₃Ti₂O₇(001)", "family": "metals on semiconductors and insulators", "design": {"substrate": "Sr3Ti2O7", "film": "RuAl", "fit": 1}, "method": "One abrupt interface between two stoichiometric slabs in vacuum, at 0 K, with the film strained to the substrate. Indices are on the axes of each space group's standard setting. Each crystal was relaxed beforehand in r²SCAN+rVV10 in VASP. The learned potential PET-MAD ranked its faces and endings, and with D3 chose the arrangement, and but for magnetic metals and some other magnets set the film's thinning and inner displacements and each slab's far face, which DFT holds as they are. r²SCAN+rVV10 in our DFT code (PAW, 480 eV, dipole correction) relaxed up to 6 Å on each side of the interface, and the same atoms of each slab alone, for up to three pairs of endings. The values are those of the pair with the highest work of separation less the cost of its two cuts, which is the potential's less what the bare slabs gain in DFT. Band edges are those of the unstrained bulk crystals in HSE06, plus any spin–orbit shift from r²SCAN in VASP, lined up by the atoms' potentials in each slab's middle, and followed to the interface along any field there.", "check_against_measurements": {"summary": "The barriers were compared with published measurements on 249 pairs, whatever face was measured and with a pair's two barriers related by its measured gap, and were 0.45 eV off for electrons and 0.53 for holes (root mean square), with the largest misses on wide gaps. Their differences between two substrates under one metal beat predicting none, though for electrons only narrowly without the gaps of over 5 eV, but those between two metals on one substrate didn't: they were 0.44 eV off against 0.38, though 70% of those measured at 0.2 eV or more had the right sign. The works were compared with those of 62 pairs, mostly from liquid drops on ceramics or glass and then raised by 28% (the median by which the solid metals' calculated surface energies exceed their liquids' measured surface tensions), and were 0.76 J/m² too high on average, most of all on nitrides, SiC and diamond, and their differences were worse than predicting none (1.04 against 0.54 J/m²). The dipole is unchecked. Where two metals' barriers were calculated to differ by 0.65 eV or more, the measured difference was typically a third of that, so a ranking of metals is the calculation's, and may not hold in real contacts. The 25 electron barriers that were calculated at 0.6 eV or less, with 1.5 eV or more for holes, were 0.5 eV too low on average. About a fifth of the library was added after this comparison: most of its magnets, ordered alloys and semimetals, every crystal of over 24 atoms, and those with Pr, Nd or a noble gas. Eleven electron barriers with those metals, seven of them Cr's, were then 0.77 eV off, or 0.43 without Cr on BN, which was 2.2 eV too low. Three more were stopped unfinished.", "properties": {"electron barrier": {"bar": "missed, with an error in a change of substrate of 0.63 eV, against a bar of 0.40 and 1.31 for predicting no change", "least_change_taken_as_resolved": "0.65 eV"}, "hole barrier": {"bar": "missed, with an error in a change of substrate of 0.80 eV, against a bar of 0.40 and 1.71 for predicting no change", "least_change_taken_as_resolved": "0.8 eV"}}, "failed": {"a barrier's change between two metals on one substrate": "an error of 0.44 eV, against a bar of 0.40 and 0.38 for predicting no change", "work of separation": "an error in a change of 1.04 J/m², against a bar of 0.45 and 0.54 for predicting no change"}}, "known_limit": "Against measurements of liquid metals on crystals with a gap, this method's works of separation did worse than predicting no change. They are those of ideal, clean faces, and can be many times the measured ones, above all on diamond, SiC and nitrides. Our DFT code often warns that a k-mesh, which is shifted off Γ, lacks the crystal's symmetry. For 107 bulk crystals with that warning, the HSE06 gaps were within 0.1 eV of VASP's. Its effect on the slabs is untested.", "warnings": ["Nothing tests how far the two crystals would react in time, or whether this interface could be grown. Other faces, endings or oxygen contents can give very different values."], "substrate": {"formula": "Sr3Ti2O7", "space_group": "I4/mmm", "lattice_lengths_A": [3.896, 3.896, 20.329], "face": "(001)", "cells_in_the_ending": 1, "outer_planes_before_relaxing": "SrO, TiO₂ at 2.0 Å", "on_the_relaxed_bare_face": "each element's outermost atom lies at a depth of 0.0 Å for O, 0.2 Å for Sr and 1.9 Å for Ti", "hse06_gap_eV": 3.45, "r2scan_rvv10_gap_without_spin_orbit_coupling_eV": 2.35, "spin_orbit_coupling_included": true, "bare_ionisation_energy_eV": 4.75, "bare_electron_affinity_eV": 1.3}, "film": {"formula": "RuAl", "space_group": "Pm-3m", "lattice_lengths_A": [2.979, 2.979, 2.979], "face": "(110)", "cells_in_the_ending": 1, "outer_planes_before_relaxing": "RuAl, RuAl at 2.1 Å", "on_the_relaxed_bare_face": "each element's outermost atom lies at a depth of 0.0 Å for Al and 0.0 Å for Ru", "note": "The lattice lengths are the unstrained crystal's, and the bare levels the strained film's.", "bare_work_function_eV": 4.8}, "fit": "6 cells of RuAl(110) on 5 of Sr₃Ti₂O₇(001), with [001] along [2-10], in 75.9 Å² and 192 atoms; the film is strained by +3.4% and −2.5% in the plane and +0.3% along its normal", "values": {"electron_barrier_eV": 0.63, "hole_barrier_eV": 2.82, "work_of_separation_J_per_m2": 0.97, "shortest_distance_across_A": 1.85, "interface_dipole_eV": 2.87}, "standard_errors": {}, "definitions": {"electron_barrier_eV": "The substrate's conduction edge less the Fermi level.", "hole_barrier_eV": "The Fermi level less the substrate's valence edge.", "work_of_separation_J_per_m2": "The energy to part the interface into two relaxed slabs, with the film still strained.", "shortest_distance_across_A": "The shortest distance between an atom of the substrate and one of the film.", "interface_dipole_eV": "How far joining raises the film's levels against the substrate's, from where a common vacuum level puts them."}, "search": ["the learned potential PET-MAD, with D3's dispersion, relaxed 32 placings, and has a work of separation of 1.09 J/m² for this one", "Sr₃Ti₂O₇ ends, before relaxing and in one cell of its face, in SrO, TiO₂ at 2.0 Å", "RuAl ends, before relaxing and in one cell of its face, in RuAl, RuAl at 2.1 Å"], "other_endings": [], "bonding": "shortest distance across 1.85 Å (Al–O, the film's atom first); contacts within 1.17 times their covalent radii and 0.7 Å of both atoms' shortest: Al–O 1.3 per nm² at 1.85 Å, Ru–O 1.3 per nm² at 2.18 Å, Al–Sr 7.9 per nm² at 3.06–3.63 Å, Ru–Sr 6.6 per nm² at 3.07–3.77 Å", "structure": {"cell_A": [[3.896, 7.792, 0.0], [-7.792, 3.896, 0.0], [0.0, 0.0, 44.8]], "symbols": "O Sr Ti O O Sr O O O Ti Sr O O Sr Ti O O Sr O O O Ti Sr O O Sr Ti O O Sr O O O Ti Sr O O Sr Ti O O Sr O O O Ti Sr O O Sr Ti O O Sr O O O Ti Sr O O Sr Ti O O Sr O O O Ti Sr O O Sr Ti O O Sr O O O Ti Sr O O Sr Ti O O Sr O O O Ti Sr O O Sr Ti O O Sr O O O Ti Sr O O Sr Ti O O Sr O O O Ti Sr O Ru Al Ru Al Ru Al Ru Al Ru Al Ru Al Ru Al Ru Al Ru Al Ru Al Ru Al Ru Al Ru Al Ru Al Ru Al Ru Al Ru Al Ru Al Ru Al Ru Al Ru Al Ru Al Ru Al Ru Al Ru Al Ru Al Ru Al Ru Al Ru Al Ru Al Ru Al Ru Al Ru Al Ru Al Ru Al Ru Al", "substrate_atoms": 120, "positions_from_the_learned_potential_A": [[-0.0, 7.79, 6.9], [-1.94, 5.85, 7.1], [-3.89, 3.9, 8.81], [-0.0, 5.84, 8.85], [-1.95, 7.79, 8.85], [-1.94, 5.85, 10.83], [-3.9, 3.89, 10.81], [-3.9, 5.84, 12.75], [-1.95, 3.9, 12.75], [-3.9, 3.9, 12.78], [-1.95, 5.84, 14.55], [-3.9, 3.9, 14.74], [-1.95, 5.84, 17.03], [-3.9, 3.9, 17.22], [-1.95, 5.84, 18.98], [-1.95, 7.79, 19.01], [-0.0, 5.84, 19.01], [-3.86, 3.92, 20.95], [-1.96, 5.86, 20.95], [-1.95, 3.88, 22.85], [-3.9, 5.85, 22.9], [-1.95, 5.84, 22.97], [-3.85, 3.9, 24.64], [-1.93, 5.71, 24.85], [-3.9, 3.89, 6.9], [-1.94, 9.74, 7.1], [-3.89, 7.79, 8.81], [-0.0, 9.74, 8.85], [-5.85, 3.89, 8.85], [-1.94, 9.74, 10.83], [-3.9, 7.79, 10.81], [-3.9, 9.74, 12.75], [-1.95, 7.79, 12.75], [-3.9, 7.79, 12.78], [-1.95, 9.74, 14.55], [-3.9, 7.79, 14.74], [-1.95, 9.74, 17.03], [-3.9, 7.79, 17.22], [-1.95, 9.74, 18.98], [-5.84, 3.9, 19.01], [-0.0, 9.74, 19.01], [-3.92, 7.77, 20.94], [-1.95, 9.76, 21.0], [-1.95, 7.8, 22.96], [-3.86, 9.76, 22.93], [-1.94, 9.74, 22.87], [-3.94, 7.84, 24.62], [-1.9, 9.67, 25.09], [-3.9, 7.79, 6.9], [-5.84, 5.85, 7.1], [-7.79, 3.9, 8.81], [-3.9, 5.84, 8.85], [1.95, 3.89, 8.85], [-5.84, 5.85, 10.83], [3.89, 7.79, 10.81], [0.0, 1.95, 12.75], [-5.84, 3.9, 12.75], [0.0, 0.0, 12.78], [-5.84, 5.84, 14.55], [-7.79, 3.9, 14.74], [-5.84, 5.84, 17.03], [0.0, 0.0, 17.22], [-5.84, 5.84, 18.98], [1.95, 3.9, 19.01], [-3.9, 5.84, 19.01], [-0.03, 0.02, 20.95], [-5.86, 5.8, 20.99], [-5.84, 3.89, 23.05], [0.0, 1.94, 22.98], [-5.84, 5.86, 22.98], [-3.91, 11.66, 24.7], [-5.78, 6.05, 24.95], [3.89, 7.79, 6.9], [1.96, 5.85, 7.1], [0.01, 3.9, 8.81], [-3.9, 9.74, 8.85], [1.95, 7.79, 8.85], [1.95, 5.85, 10.83], [-0.0, 3.89, 10.81], [0.0, 5.84, 12.75], [-5.84, 7.79, 12.75], [0.0, 3.9, 12.78], [1.95, 5.84, 14.55], [0.0, 3.9, 14.74], [1.95, 5.84, 17.03], [0.0, 3.9, 17.22], [1.95, 5.84, 18.98], [1.95, 7.79, 19.01], [-3.9, 9.74, 19.01], [-0.01, 3.89, 20.95], [1.98, 5.86, 20.93], [1.95, 3.9, 22.83], [0.0, 5.85, 22.86], [1.94, 5.85, 22.93], [-0.01, 3.91, 24.62], [1.97, 5.84, 24.81], [-0.0, 3.89, 6.9], [-1.94, 1.95, 7.1], [0.01, 7.79, 8.81], [-0.0, 1.95, 8.85], [-1.95, 3.89, 8.85], [-1.94, 1.95, 10.83], [-0.0, 7.79, 10.81], [-3.9, 1.95, 12.75], [1.95, 7.79, 12.75], [0.0, 7.79, 12.78], [-1.95, 1.95, 14.55], [0.0, 7.79, 14.74], [-1.95, 1.95, 17.03], [0.0, 7.79, 17.22], [-1.95, 1.95, 18.98], [-1.95, 3.9, 19.01], [-0.0, 1.95, 19.01], [0.02, 7.77, 20.95], [-1.94, 1.94, 20.95], [1.95, 7.8, 22.88], [-0.02, 9.74, 22.89], [-1.96, 1.94, 22.97], [0.03, 7.77, 24.69], [-2.08, 1.94, 24.87], [-3.66, 5.61, 37.9], [-6.26, 5.28, 37.9], [-5.61, 6.58, 35.81], [-4.31, 4.31, 35.83], [-3.67, 5.6, 33.73], [-6.26, 5.28, 33.72], [-5.61, 6.58, 31.61], [-4.33, 4.28, 31.62], [-3.68, 5.62, 29.57], [-6.24, 5.3, 29.52], [-5.66, 6.42, 27.09], [-4.25, 4.29, 27.6], [0.23, 3.66, 37.9], [-2.37, 3.33, 37.9], [-1.72, 4.63, 35.81], [-0.42, 2.36, 35.83], [0.23, 3.66, 33.73], [-2.37, 3.33, 33.72], [-1.74, 4.63, 31.61], [-0.41, 2.37, 31.65], [0.24, 3.66, 29.54], [-2.36, 3.34, 29.44], [-1.63, 4.77, 27.34], [-0.44, 2.39, 27.52], [-4.96, 3.01, 37.9], [-3.66, 10.48, 37.9], [-6.91, 3.98, 35.81], [-1.72, 9.5, 35.83], [-4.96, 3.01, 33.73], [-3.67, 10.47, 33.72], [-6.91, 3.98, 31.62], [-1.72, 9.5, 31.62], [-4.97, 2.95, 29.48], [-3.69, 10.46, 29.55], [-6.94, 4.0, 27.55], [-1.72, 9.55, 26.92], [-1.07, 1.06, 37.9], [0.23, 8.53, 37.9], [-3.02, 2.03, 35.81], [2.18, 7.55, 35.83], [-1.07, 1.06, 33.73], [0.23, 8.53, 33.72], [-3.01, 2.04, 31.6], [2.18, 7.56, 31.65], [-1.05, 1.07, 29.57], [0.27, 8.57, 29.5], [-2.94, 2.05, 27.27], [2.15, 7.55, 27.57], [-2.36, 8.2, 37.9], [-4.96, 7.88, 37.9], [-4.31, 9.18, 35.81], [-3.02, 6.9, 35.83], [-2.37, 8.2, 33.73], [-4.97, 7.88, 33.72], [-4.32, 9.17, 31.62], [-3.0, 6.93, 31.62], [-2.35, 8.25, 29.47], [-4.98, 7.85, 29.48], [-4.32, 9.17, 27.47], [-3.09, 6.9, 27.53], [1.53, 6.26, 37.9], [-1.07, 5.93, 37.9], [-0.42, 7.23, 35.81], [0.88, 4.96, 35.83], [1.53, 6.25, 33.73], [-1.07, 5.93, 33.72], [-0.42, 7.24, 31.62], [0.87, 4.95, 31.65], [1.51, 6.25, 29.58], [-1.09, 5.91, 29.57], [-0.45, 7.21, 27.56], [0.96, 4.93, 27.51]], "relaxed_positions_A": [[-0.0, 7.79, 6.9], [-1.94, 5.85, 7.1], [-3.89, 3.9, 8.81], [-0.0, 5.84, 8.85], [-1.95, 7.79, 8.85], [-1.94, 5.85, 10.83], [-3.9, 3.89, 10.81], [-3.9, 5.84, 12.75], [-1.95, 3.9, 12.75], [-3.9, 3.9, 12.78], [-1.95, 5.84, 14.55], [-3.9, 3.9, 14.74], [-1.95, 5.84, 17.03], [-3.9, 3.9, 17.22], [-1.95, 5.84, 18.98], [-1.95, 7.79, 19.01], [0.0, 5.84, 19.01], [-3.86, 3.91, 20.95], [-1.96, 5.86, 20.94], [-1.94, 3.88, 22.85], [-3.9, 5.85, 22.9], [-1.94, 5.84, 22.95], [-3.83, 3.91, 24.65], [-1.92, 5.72, 24.83], [-3.9, 3.89, 6.9], [-1.94, 9.74, 7.1], [-3.89, 7.79, 8.81], [-0.0, 9.74, 8.85], [-5.85, 3.89, 8.85], [-1.94, 9.74, 10.83], [-3.9, 7.79, 10.81], [-3.9, 9.74, 12.75], [-1.95, 7.79, 12.75], [-3.9, 7.79, 12.78], [-1.95, 9.74, 14.55], [-3.9, 7.79, 14.74], [-1.95, 9.74, 17.03], [-3.9, 7.79, 17.22], [-1.95, 9.74, 18.98], [-5.84, 3.9, 19.01], [0.0, 9.74, 19.01], [-3.9, 7.78, 20.95], [-1.95, 9.77, 20.99], [-1.95, 7.8, 22.94], [-3.87, 9.75, 22.92], [-1.93, 9.74, 22.89], [-3.94, 7.82, 24.63], [-1.89, 9.67, 25.02], [-3.9, 7.79, 6.9], [-5.84, 5.85, 7.1], [-7.79, 3.9, 8.81], [-3.9, 5.84, 8.85], [1.95, 3.89, 8.85], [-5.84, 5.85, 10.83], [3.89, 7.79, 10.81], [0.0, 1.95, 12.75], [-5.84, 3.9, 12.75], [0.0, 0.0, 12.78], [-5.84, 5.84, 14.55], [-7.79, 3.9, 14.74], [-5.84, 5.84, 17.03], [0.0, 0.0, 17.22], [-5.84, 5.84, 18.98], [1.95, 3.9, 19.01], [-3.9, 5.84, 19.01], [-0.02, 0.02, 20.96], [-5.87, 5.8, 20.99], [-5.84, 3.9, 23.04], [-0.0, 1.94, 22.98], [-5.84, 5.86, 22.95], [-3.91, 11.68, 24.73], [-5.8, 6.05, 24.96], [3.89, 7.79, 6.9], [1.96, 5.85, 7.1], [0.01, 3.9, 8.81], [-3.9, 9.74, 8.85], [1.95, 7.79, 8.85], [1.95, 5.85, 10.83], [-0.0, 3.89, 10.81], [0.0, 5.84, 12.75], [-5.84, 7.79, 12.75], [0.0, 3.9, 12.78], [1.95, 5.84, 14.55], [0.0, 3.9, 14.74], [1.95, 5.84, 17.03], [0.0, 3.9, 17.22], [1.95, 5.84, 18.98], [1.95, 7.79, 19.01], [-3.9, 9.74, 19.01], [-0.01, 3.9, 20.95], [1.98, 5.85, 20.93], [1.95, 3.9, 22.84], [0.0, 5.85, 22.85], [1.95, 5.86, 22.93], [0.0, 3.92, 24.64], [1.97, 5.85, 24.79], [-0.0, 3.89, 6.9], [-1.94, 1.95, 7.1], [0.01, 7.79, 8.81], [-0.0, 1.95, 8.85], [-1.95, 3.89, 8.85], [-1.94, 1.95, 10.83], [-0.0, 7.79, 10.81], [-3.9, 1.95, 12.75], [1.95, 7.79, 12.75], [0.0, 7.79, 12.78], [-1.95, 1.95, 14.55], [0.0, 7.79, 14.74], [-1.95, 1.95, 17.03], [0.0, 7.79, 17.22], [-1.95, 1.95, 18.98], [-1.95, 3.9, 19.01], [0.0, 1.95, 19.01], [0.02, 7.78, 20.95], [-1.94, 1.94, 20.95], [1.95, 7.8, 22.87], [-0.02, 9.75, 22.87], [-1.96, 1.94, 22.97], [0.02, 7.75, 24.71], [-2.1, 1.93, 24.87], [-3.67, 5.59, 38.01], [-6.27, 5.27, 38.01], [-5.62, 6.57, 35.92], [-4.32, 4.29, 35.94], [-3.67, 5.59, 33.84], [-6.27, 5.27, 33.82], [-5.6, 6.58, 31.72], [-4.35, 4.27, 31.7], [-3.68, 5.6, 29.65], [-6.24, 5.28, 29.68], [-5.74, 6.31, 27.13], [-4.21, 4.24, 27.67], [0.23, 3.65, 38.01], [-2.37, 3.32, 38.01], [-1.73, 4.62, 35.92], [-0.43, 2.35, 35.94], [0.22, 3.65, 33.84], [-2.38, 3.32, 33.82], [-1.75, 4.6, 31.73], [-0.41, 2.34, 31.75], [0.23, 3.63, 29.64], [-2.38, 3.32, 29.53], [-1.62, 4.83, 27.46], [-0.52, 2.43, 27.6], [-4.97, 3.0, 38.01], [-3.67, 10.47, 38.01], [-6.92, 3.97, 35.92], [-1.73, 9.49, 35.94], [-4.97, 3.0, 33.84], [-3.67, 10.46, 33.82], [-6.91, 3.96, 31.74], [-1.73, 9.47, 31.71], [-5.0, 2.94, 29.58], [-3.7, 10.43, 29.66], [-6.92, 4.04, 27.66], [-1.77, 9.61, 26.87], [-1.07, 1.05, 38.01], [0.22, 8.52, 38.01], [-3.02, 2.02, 35.92], [2.17, 7.54, 35.94], [-1.08, 1.05, 33.84], [0.22, 8.52, 33.82], [-3.02, 2.04, 31.71], [2.17, 7.55, 31.74], [-1.04, 1.05, 29.66], [0.3, 8.57, 29.63], [-3.0, 2.02, 27.34], [2.13, 7.55, 27.66], [-2.37, 8.19, 38.01], [-4.97, 7.87, 38.01], [-4.32, 9.17, 35.92], [-3.02, 6.89, 35.94], [-2.38, 8.19, 33.84], [-4.97, 7.87, 33.82], [-4.33, 9.15, 31.72], [-2.99, 6.92, 31.7], [-2.32, 8.2, 29.5], [-4.98, 7.85, 29.57], [-4.3, 9.18, 27.53], [-3.23, 6.9, 27.58], [1.52, 6.24, 38.01], [-1.08, 5.92, 38.01], [-0.43, 7.22, 35.92], [0.87, 4.94, 35.94], [1.52, 6.24, 33.84], [-1.08, 5.92, 33.82], [-0.42, 7.23, 31.74], [0.86, 4.94, 31.75], [1.5, 6.24, 29.66], [-1.07, 5.87, 29.73], [-0.57, 7.24, 27.72], [0.98, 4.89, 27.61]], "largest_force_eV_per_A": 0.066}, "run_times": ["structure search with the learned potential PET-MAD and D3 (192 atoms): 358 s on 16 vCPUs (AMD EPYC).", "r²SCAN+rVV10 potentials and edges of a bulk crystal in our DFT code (12 atoms): 9 s on 16 vCPUs (AMD EPYC).", "HSE06 band edges of a bulk crystal in our DFT code (12 atoms): 14 s on 16 vCPUs (AMD EPYC).", "r²SCAN+rVV10 relaxation of a slab in our DFT code, 3 runs (72 to 192 atoms): 48 to 726 s each on 16 vCPUs (AMD EPYC, Intel Xeon).", "r²SCAN+rVV10 single point of a slab in our DFT code, 3 runs (72 to 192 atoms): 26 to 703 s each on 16 vCPUs (AMD EPYC, Intel Xeon)."]}